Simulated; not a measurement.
{"reaction": "SiHCl3 + Br → SiCl3 + HBr", "what": "Abstraction in the gas: Br takes H from Si.", "about": "One reaction of two uncharged molecules in the gas. The first is a precursor for atomic layer or chemical vapour deposition, a fragment of one or the product of its earlier exchanges, and the other a co-reactant, etchant, by-product or radical that it may meet. Such reactions run where doses overlap, and are only analogues of those on a surface. The reaction was listed by rule, so the same pair may react faster in another way, and its molecules may never have been made. Each is taken as a monomer, though some, such as BH3 and many of Al's, dimerise. Formulas show which atoms are joined, and no multiple bonds.", "method": {"program": "PySCF 2.15.1, in Gaussian basis sets with density fitting. Elements beyond Kr have scalar-relativistic core potentials, and lighter ones no relativity.", "search": "The learned potential OrbMol-v2 searched each molecule's shapes, conformers and spins. It sought the path from random guesses with the bonds half made, and by drawing the free molecules together, and followed each saddle down on both sides. Isomers of one complex are taken to interconvert freely.", "structures": "The lowest few forms of each molecule and the lowest path's saddles were relaxed in ωB97X-D3(BJ), in def2-TZVP with def2-SVP on C and H. So were that path's intermediates, and the reactants' complex and the deepest one where the potential binds them by over 34 kJ/mol, in one whole spin. That functional also gave the harmonic vibrations (by finite differences), the dipoles, the Mayer bond orders and the Hirshfeld charges, whose free atoms are spherical, spin-restricted Hartree–Fock ones.", "energies": "Single points on those structures in def2-TZVPD, with no counterpoise correction. ωB97M-V is the main method, and each molecule has the spin that is lowest in it. Open shells are unrestricted, and so is a singlet saddle, pair's complex or molecule with a partly filled d shell, where ωB97X-D3(BJ) finds that lower. Those states were tested for stability only in that functional, from which the others start. The d⁰ molecules of Cr, Ru and Os were tested too, unless a doubt says otherwise, but are taken as open shells only where all four functionals prefer that by 8 kJ/mol or more, since exact exchange favours it. Other singlet molecules are restricted and untested. r²SCAN has no exact exchange, and usually puts barriers too low. Spin–orbit coupling is left out, but for the levels of free O, OH and halogen atoms, which are from separate first-order PBE0 runs in our DFT code.", "CCSD(T)": "On restricted Hartree–Fock orbitals with a frozen core, in def2-TZVPP, plus MP2's change on going to def2-QZVPP. It isn't extrapolated to a complete basis. Transition metals' outer s and p shells, and the d shells of Ga to Br and In to I, are correlated in these valence bases with no counterpoise correction, which overbinds their saddles and complexes (by up to 26 kJ/mol, or 39%, in a few tests in MP2).", "thermal_terms": "Ideal gases at 1 bar, of rigid rotors with unscaled harmonic vibrations, each in one conformer. The entropy of modes under about 100 cm⁻¹ is damped by Grimme's formula. All the methods share these terms."}, "known_errors": ["Against measurements on small molecules, ωB97M-V missed three of our five marks. Its reaction enthalpies are off by 7 kJ/mol on average (8%) in 27 cases with no transition metal, which passed, and by 20 (24%) in 14 with one, which missed. Its 16 rates of abstraction are off threefold on average, which passed. Its 12 other rates are off twentyfold, and their changes between like cases by 106%, which missed. The worst are its only two of transition metals: Ti(NMe2)4 with NH3 is ten million times too slow, for no known reason, and Fe(CO)4 with H2, which changes spin, 20,000 times too fast. Its 20 activation energies are off by 7 kJ/mol (42%), which missed. In that order CCSD(T), which lacks that Ti case, is off by 6%, 16%, elevenfold, eightfold and 21%. Four more cases have no calculated rate. Nearly all the rates are of silanes and germanes, and none is of Mo, W, Ru, Rh or Ir, nor of an exchange between centres, a silylation, an addition to an oxo or a transfer of O.", "In 47 random cases with a rate, most of them small, a separate search from other random starts gave one over ten times higher in 1 (2%), by 300,000 times, and over ten times lower in 2.", "DFT refines only the potential's lowest saddle for a stage, unless that fails. "], "molecules": {"SiHCl3": {"spin": "singlet", "reacting_bonds": ["Si–H 1.47 Å, order 0.94"], "charges_e": ["Si +0.35"], "dipole_D": 0.83, "symmetry_number": 3}, "Br": {"spin": "doublet", "dipole_D": 0.0, "symmetry_number": 1}, "SiCl3": {"spin": "doublet", "dipole_D": 0.59, "symmetry_number": 3}, "HBr": {"spin": "singlet", "reacting_bonds": ["Br–H 1.42 Å, order 0.99"], "charges_e": ["Br -0.10"], "dipole_D": 0.95, "symmetry_number": 1}}, "reaction_enthalpy_at_298_K_kJ_mol": {"ωB97M-V": 30.1, "PW6B95-D3(BJ)": 14.4, "PBE0-D3(BJ)": 7.4, "r²SCAN-D4": -0.1, "CCSD(T)": 23.4, "range": "30.2 kJ/mol, 200% of their mean size", "signs": "too near zero to tell"}, "of_which_zero_point_kJ_mol": -8.2, "reaction_entropy_at_298_K_J_mol_K": 29.2, "ωB97M-V_reaction_free_energy_at_1_bar_kJ_mol": {"100 °C": 19.2, "200 °C": 16.2, "300 °C": 13.3, "400 °C": 10.5}, "paths": [{"whole_spin": "doublet", "tries": 216, "path": "The lowest found, which DFT didn't confirm whole, so it has no rate. A lower one may exist.", "stages": [{"no_saddle_in_DFT": "The potential has one between the reactants' complex and the products' complex. DFT converged one from it, but its descents didn't reach those minima.", "electronic_energy_of_the_potentials_saddle_over_the_free_reactants_kJ_mol": {"ωB97M-V": 20.1, "PW6B95-D3(BJ)": -1.5, "PBE0-D3(BJ)": -13.3, "r²SCAN-D4": -21.0, "range": "41.1 kJ/mol, 294% of their mean size", "signs": "differ"}}]}], "run_times": ["search over shapes, conformers and spins, with the learned potential OrbMol-v2, 3 runs (2 to 5 atoms): 13 to 15 s each on 4 vCPUs (AMD EPYC).", "ωB97X-D3(BJ) relaxations and vibrations, and single points in four functionals, in PySCF (5 atoms): 83 s on 8 vCPUs (Intel Xeon).", "ωB97X-D3(BJ) relaxations and vibrations, and single points in four functionals, in PySCF, 3 runs (1 to 4 atoms): 7 to 217 s each on 4 vCPUs (AMD EPYC).", "search for a reaction's path, with the learned potential OrbMol-v2, 2 runs (6 atoms): 80 to 128 s each on 16 vCPUs (AMD EPYC).", "ωB97X-D3(BJ) saddle search and vibrations, and single points in four functionals, in PySCF (6 atoms): 3,320 s on 8 vCPUs (AMD EPYC).", "CCSD(T) in a triple-zeta basis, and MP2 in that and a quadruple-zeta one, in PySCF, 3 runs (1 to 5 atoms): 5 to 143 s each on 4 vCPUs (AMD EPYC).", "CCSD(T) in a triple-zeta basis, and MP2 in that and a quadruple-zeta one, in PySCF (4 atoms): 302 s on 8 vCPUs (AMD EPYC)."]}